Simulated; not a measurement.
{"reaction": "Ni(CH2CHCH2)2 + Ga(CH3)3 → Ni(CH2CHCH2)(CH3) + Ga(CH2CHCH2)(CH3)2", "what": "Exchange of ligands in the gas: CH2CHCH2 on Ni changes places with CH3 on the Ga of Ga(CH3)3.", "abbreviations": {"CH2CHCH2": "allyl"}, "about": "One reaction of two uncharged molecules in the gas. The first is a precursor for atomic layer or chemical vapour deposition, a fragment of one or the product of its earlier exchanges, and the other a co-reactant, etchant, by-product or radical that it may meet. Such reactions run where doses overlap, and are only analogues of those on a surface. The reaction was listed by rule, so the same pair may react faster in another way, and its molecules may never have been made. Each is taken as a monomer, though some, such as BH3 and many of Al's, dimerise. Formulas show which atoms are joined, and no multiple bonds.", "method": {"program": "PySCF 2.15.1, in Gaussian basis sets with density fitting. Elements beyond Kr have scalar-relativistic core potentials, and lighter ones no relativity.", "search": "The learned potential OrbMol-v2 searched each molecule's shapes, conformers and spins. It sought the path from random guesses with the bonds half made, and by drawing the free molecules together, and followed each saddle down on both sides. Isomers of one complex are taken to interconvert freely.", "structures": "The lowest few forms of each molecule and the lowest path's saddles were relaxed in ωB97X-D3(BJ), in def2-TZVP with def2-SVP on C and H. So were that path's intermediates, and the reactants' complex and the deepest one where the potential binds them by over 34 kJ/mol, in one whole spin. That functional also gave the harmonic vibrations (by finite differences), the dipoles, the Mayer bond orders and the Hirshfeld charges, whose free atoms are spherical, spin-restricted Hartree–Fock ones.", "energies": "Single points on those structures in def2-TZVPD, with no counterpoise correction. ωB97M-V is the main method, and each molecule has the spin that is lowest in it. Open shells are unrestricted, and so is a singlet saddle, pair's complex or molecule with a partly filled d shell, where ωB97X-D3(BJ) finds that lower. Those states were tested for stability only in that functional, from which the others start. The d⁰ molecules of Cr, Ru and Os were tested too, unless a doubt says otherwise, but are taken as open shells only where all four functionals prefer that by 8 kJ/mol or more, since exact exchange favours it. Other singlet molecules are restricted and untested. r²SCAN has no exact exchange, and usually puts barriers too low. Spin–orbit coupling is left out, but for the levels of free O, OH and halogen atoms, which are from separate first-order PBE0 runs in our DFT code.", "CCSD(T)": "On restricted Hartree–Fock orbitals with a frozen core, in def2-TZVPP, plus MP2's change on going to def2-QZVPP. It isn't extrapolated to a complete basis. Transition metals' outer s and p shells, and the d shells of Ga to Br and In to I, are correlated in these valence bases with no counterpoise correction, which overbinds their saddles and complexes (by up to 26 kJ/mol, or 39%, in a few tests in MP2).", "thermal_terms": "Ideal gases at 1 bar, of rigid rotors with unscaled harmonic vibrations, each in one conformer. The entropy of modes under about 100 cm⁻¹ is damped by Grimme's formula. All the methods share these terms.", "rates": "Transition-state theory from the free reactants over each saddle, with Eckart's tunnelling. That is in series with their meeting, as hard spheres 5 Å across, and with the products' parting, by detailed balance with such a meeting (or for a single product, with its falling apart at kT/h). They're forward rates, in the limit of high pressure, with any complex in a steady state. An error of 10 kJ/mol changes one eightfold at 300 °C. The shared entropies' error can be tenfold too, and isn't in the spread."}, "known_errors": ["Against measurements on small molecules, ωB97M-V missed three of our five marks. Its reaction enthalpies are off by 7 kJ/mol on average (8%) in 27 cases with no transition metal, which passed, and by 20 (24%) in 14 with one, which missed. Its 16 rates of abstraction are off threefold on average, which passed. Its 12 other rates are off twentyfold, and their changes between like cases by 106%, which missed. The worst are its only two of transition metals: Ti(NMe2)4 with NH3 is ten million times too slow, for no known reason, and Fe(CO)4 with H2, which changes spin, 20,000 times too fast. Its 20 activation energies are off by 7 kJ/mol (42%), which missed. In that order CCSD(T), which lacks that Ti case, is off by 6%, 16%, elevenfold, eightfold and 21%. Four more cases have no calculated rate. Nearly all the rates are of silanes and germanes, and none is of Mo, W, Ru, Rh or Ir, nor of an exchange between centres, a silylation, an addition to an oxo or a transfer of O.", "In 47 random cases with a rate, most of them small, a separate search from other random starts gave one over ten times higher in 1 (2%), by 300,000 times, and over ten times lower in 2.", "DFT refines only the potential's lowest saddle for a stage, unless that fails. "], "molecules": {"Ni(CH2CHCH2)2": {"spin": "singlet", "reacting_bonds": ["Ni–C 1.97 Å, order 0.49; summed over that group's 3 donor atoms, 1.75"], "charges_e": ["Ni +0.10"], "dipole_D": 0.0, "symmetry_number": 2}, "Ga(CH3)3": {"spin": "singlet", "reacting_bonds": ["Ga–C 1.97 Å, order 1.03"], "charges_e": ["Ga +0.52"], "dipole_D": 0.0, "symmetry_number": 6}, "Ni(CH2CHCH2)(CH3)": {"spin": "singlet", "reacting_bonds": ["Ni–C 1.89 Å, order 0.93"], "charges_e": ["Ni +0.18"], "dipole_D": 1.86, "symmetry_number": 1}, "Ga(CH2CHCH2)(CH3)2": {"spin": "singlet", "reacting_bonds": ["Ga–C 1.99 Å, order 0.92; summed over that group's 3 donor atoms, 1.19"], "charges_e": ["Ga +0.48"], "dipole_D": 0.37, "symmetry_number": 1}}, "reaction_enthalpy_at_298_K_kJ_mol": {"ωB97M-V": 144.8, "PW6B95-D3(BJ)": 147.9, "PBE0-D3(BJ)": 148.1, "r²SCAN-D4": 158.9, "CCSD(T)": 156.9, "range": "14.1 kJ/mol, 9% of their mean size", "signs": "agree"}, "of_which_zero_point_kJ_mol": -3.3, "reaction_entropy_at_298_K_J_mol_K": 44.1, "ωB97M-V_reaction_free_energy_at_1_bar_kJ_mol": {"100 °C": 128.5, "200 °C": 124.4, "300 °C": 120.3, "400 °C": 116.2}, "paths": [{"whole_spin": "singlet", "tries": 72, "path": "The lowest found. A lower one may exist.", "stages": [{"no_barrier": "On the potential the free products can fall together into the reactants' complex with no barrier. ωB97X-D3(BJ) single points at 18 places on that approach, from +11 to -173 kJ/mol over those molecules in their lowest spins, show none over 4 kJ/mol, though one between two of them wouldn't show, and that functional and basis tend to bind more than ωB97M-V does."}], "lowest_complexes_found": [{"what": "the reactants' complex", "enthalpy_over_the_free_reactants_at_298_K_kJ_mol": {"ωB97M-V": -20.5, "PW6B95-D3(BJ)": -22.4, "PBE0-D3(BJ)": -17.3, "r²SCAN-D4": -28.1, "range": "10.8 kJ/mol, 49% of their mean size", "signs": "agree"}, "entropy_at_298_K_J_mol_K": -177.9, "parting": ["Ni–C 1.99 Å, order 0.48; summed over that group's 3 donor atoms, 1.80", "Ga–C 1.99 Å, order 1.03"], "forming": ["Ni–C 3.05 Å, order 0.04", "Ga–C 3.30 Å, order 0.04"], "other_bonds_between_the_two": ["Ni–Ga 2.85 Å, order 0.12"], "charge_on_the_first_reactants_atoms_e": 0.11}]}], "rates": {"no_saddle": "The methods enter only by the reaction's free energy, so their agreement says nothing of the rate's error.", "°C": [100, 200, 300, 400], "log10_rate_constant_cm3_per_molecule_and_s": {"ωB97M-V": [-27.5, -23.2, -20.4, -18.4], "PW6B95-D3(BJ)": [-28.0, -23.6, -20.7, -18.7], "PBE0-D3(BJ)": [-28.0, -23.6, -20.7, -18.7], "r²SCAN-D4": [-29.5, -24.8, -21.7, -19.5], "CCSD(T)": [-29.2, -24.6, -21.5, -19.4], "range": [2.0, 1.6, 1.3, 1.1]}, "ωB97M-V_log10_chance_per_collision": [-18.0, -13.7, -11.0, -9.0], "ωB97M-V_limited_at_300_°C_by": "the products' parting, so this is only a ceiling, and the need to line up can make the real rate far lower"}, "doubts": ["Some of these results are doubtful; see the notes after them."], "notes_on_the_results": {"doubts": ["CCSD(T) is unsure for Ni(CH2CHCH2)2, whose T1 diagnostic is 0.046.", "CCSD(T) is unsure for Ni(CH2CHCH2)(CH3), whose T1 diagnostic is 0.059."]}, "run_times": ["search over shapes, conformers and spins, with the learned potential OrbMol-v2, 4 runs (13 to 17 atoms): 19 to 75 s each on 4 vCPUs (AMD EPYC, Intel Xeon).", "ωB97X-D3(BJ) relaxations and vibrations, and single points in four functionals, in PySCF, 3 runs (13 to 17 atoms): 608 to 743 s each on 8 vCPUs (AMD EPYC, Intel Xeon).", "ωB97X-D3(BJ) relaxations and vibrations, and single points in four functionals, in PySCF (13 atoms): 341 s on 4 vCPUs (Intel Xeon).", "search for a reaction's path, with the learned potential OrbMol-v2 (30 atoms): 954 s on 16 vCPUs (AMD EPYC).", "ωB97X-D3(BJ) single points along a path, in PySCF (30 atoms): 1,366 s on 16 vCPUs (AMD EPYC).", "ωB97X-D3(BJ) relaxation of a complex, its vibrations, and single points in four functionals, in PySCF (30 atoms): 3,712 s on 16 vCPUs (AMD EPYC).", "CCSD(T) in a triple-zeta basis, and MP2 in that and a quadruple-zeta one, in PySCF (17 atoms): 2,393 s on 32 vCPUs (AMD EPYC).", "CCSD(T) in a triple-zeta basis, and MP2 in that and a quadruple-zeta one, in PySCF (13 atoms): 567 s on 8 vCPUs (Intel Xeon).", "CCSD(T) in a triple-zeta basis, and MP2 in that and a quadruple-zeta one, in PySCF, 2 runs (13 to 17 atoms): 1,462 to 1,647 s each on 16 vCPUs (AMD EPYC, Intel Xeon)."]}